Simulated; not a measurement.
{"series": "Adsorption of oxidants on diamond(111), with one H on each top C atom", "what_changes": "the oxidant", "about": "These values are gathered from the members' own records, and the series may have further members that aren't given here. A pair of members is compared in the methods that have both. The methods disagree on it if two put it in opposite orders, each by more than any stated margin, and it's otherwise too close to tell if one is within that margin. Signs are counted likewise. A percentage is null where the mean size is within the margin. Agreement between methods doesn't show that they're right.", "quantities": [{"quantity": "adsorption energy, in eV", "methods_and_checks": ["Plane-wave PAW DFT, with one adsorbate in a periodic slab's cell. A learned potential proposed the poses, r²SCAN+rVV10 relaxed the best, and the other functionals took its lowest structure, which they relaxed again on metals and left as it was elsewhere, so another form may be lower in them. Each value is for the lowest structure found in which the adsorbate stays whole, counted from the clean slab and the free adsorbate, and is negative for binding. A member that reacted in every start, or in effect in its lowest structure, is missing. Reactions weren't searched for and no barrier was calculated, so a member with no remark on a lower product may be only metastable too. Members can also differ in their cell, as each one's coverage shows, and unlike surfaces in their slab's thickness and in how fully they're ended."], "members": [{"member": "H2O", "note": "1.1 per nm²; no bond to the surface; its class is unchecked against measurements", "r²SCAN+rVV10": -0.13, "rev-vdW-DF2": -0.1, "RPBE-D3": -0.13, "HSE06-D3": -0.11, "ωB97M-V": -0.12}, {"member": "O2", "note": "1.1 per nm²; no bond to the surface; its class is unchecked against measurements; its own record has a doubt", "r²SCAN+rVV10": -0.1, "rev-vdW-DF2": -0.1, "RPBE-D3": -0.11, "HSE06-D3": -0.08}, {"member": "O3", "note": "1.1 per nm²; no bond to the surface; its class is unchecked against measurements; its own record has a doubt", "r²SCAN+rVV10": -0.63, "rev-vdW-DF2": -0.57, "RPBE-D3": -0.6, "HSE06-D3": -0.22}], "agreement": {"margin": 0.05, "all methods": {"on_each_member's_sign": {"agree": 3, "disagree": 0}, "on_each_pair's_order": {"agree": 2, "disagree": 0, "too_close_to_tell": 1}}, "rev-vdW-DF2 against r²SCAN+rVV10": {"on_each_member's_sign": {"agree": 3, "disagree": 0}, "on_each_pair's_order": {"agree": 2, "disagree": 0, "too_close_to_tell": 1}, "mean_difference": 0.03, "mean_absolute_difference_as_percent_of_the_mean_size": 10.5, "mean_absolute_difference_in_changes_between_members_as_percent_of_their_mean_size": 11.3}, "RPBE-D3 against r²SCAN+rVV10": {"on_each_member's_sign": {"agree": 3, "disagree": 0}, "on_each_pair's_order": {"agree": 2, "disagree": 0, "too_close_to_tell": 1}, "mean_difference": 0.00667, "mean_absolute_difference_as_percent_of_the_mean_size": 4.7, "mean_absolute_difference_in_changes_between_members_as_percent_of_their_mean_size": 7.5}, "HSE06-D3 against r²SCAN+rVV10": {"on_each_member's_sign": {"agree": 3, "disagree": 0}, "on_each_pair's_order": {"agree": 2, "disagree": 0, "too_close_to_tell": 1}, "mean_difference": 0.15, "mean_absolute_difference_as_percent_of_the_mean_size": 52.3, "mean_absolute_difference_in_changes_between_members_as_percent_of_their_mean_size": 73.6}}}]}